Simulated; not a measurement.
{"property": "segregation of a dopant, solute or vacancy to a planar fault", "host": "Cu", "host_structure": "fcc", "fault": "top of the slip by 1/2[1 -1 0] on (1 1 0)", "guest": "Ca on a site of Cu", "series": ["Guests on sites of Cu at the top of the slip by 1/2[1 -1 0] on (1 1 0) in fcc Cu"], "definition": "A segregation energy is that of the cell with the guest at a site, less that with it at the reference, 10.8 Å from the fault's middle. A negative one means that the fault binds the guest. The crystal has slipped by 0.50 of the vector, where its energy is highest, so a negative one lowers the barrier to slip.", "method": "r²SCAN, with plane waves and PAW, in a fixed periodic cell of 136 sites, in which the faults lie 22 Å apart and the guest 8.8 Å from its images. The learned potential PET-MAD, which knows no charge, relaxed 15 starts, with the guest or its neighbours pushed off each site. r²SCAN relaxed every atom, from each ideal site, keeping each start's symmetry, with each atomic plane's centre held sideways. The plane waves faded out smoothly about a cutoff of 450 eV, with Gaussian smearing of 0.2 eV, and energies are taken to zero width. It was relaxed on 4×4×1 k-points, and its energy is on 7×7×2. The DFT code's search for lower electronic states ran on each final structure, on the coarser mesh, and included magnetic ones. PBEsol and RPBE repeated the main sites as single points on r²SCAN's structures, at 360 and 360 eV. The structures were scaled by 0.997 for PBEsol and 1.027 for RPBE, which brings the pure host to that functional's own volume. There is no spin–orbit coupling, and no vibration or temperature. Neighbours are listed out to 3.08 Å, or to 1.22 times the nearest one's distance if that is more.", "known_errors": "These segregation energies haven't been checked against measurements. Wider or longer cells, or denser k-meshes, moved the energies of ten substitutional solutes in nonmagnetic elemental metals by 0.005 eV (5%) on average, and at most by 0.02. Larger cells weren't tried in compounds. A search with three times the starts and no symmetry changed one of 13 cases drawn at random, none of them an interstitial, by over 0.01 eV. That was Ni in TiN, by 0.06, which can leave its site in several directions. A metal's expansion is an estimate, corrected by the finer mesh's stress and a guessed stiffness, and can differ by 0.05 Å from its relaxed structure's.", "segregation_energy_on_the_site_nearest_the_fault's_middle_eV": {"r2SCAN": -0.615, "PBEsol": -0.576, "RPBE": -0.554}, "agreement": "The methods agree on the sign. They span 0.061, or 10% of their mean size.", "sites": [{"height_ang": -0.75, "segregation_energy_eV": {"r2SCAN": -0.615, "PBEsol": -0.576, "RPBE": -0.554}, "r2SCAN": {"without_the_guest": {"neighbours_ang": "2 Cu at 2.328, 1 Cu at 2.465, 4 Cu at 2.476, 2 Cu at 2.528, 2 Cu at 2.932", "bader_charge_e": -0.02}, "neighbours_ang": "2 Cu at 2.527, 4 Cu at 2.716, 2 Cu at 2.730, 1 Cu at 2.773, 2 Cu at 2.907", "move_off_the_site_ang": 0.21, "bader_charge_e": 1.25, "segregation_on_the_coarser_mesh_eV": -0.645}}, {"height_ang": -1.9, "segregation_energy_eV": {"r2SCAN": -0.318, "PBEsol": -0.303, "RPBE": -0.301}, "r2SCAN": {"without_the_guest": {"neighbours_ang": "4 Cu at 2.476, 2 Cu at 2.528, 4 Cu at 2.551, 1 Cu at 2.557, 2 Cu at 2.932", "bader_charge_e": 0.01}, "neighbours_ang": "2 Cu at 2.665, 4 Cu at 2.671, 2 Cu at 2.723, 2 Cu at 2.732, 1 Cu at 2.806, 2 Cu at 2.867", "move_off_the_site_ang": 0.17, "bader_charge_e": 1.22, "segregation_on_the_coarser_mesh_eV": -0.331}}, {"height_ang": -3.21, "segregation_energy_eV": {"r2SCAN": -0.043}, "r2SCAN": {"without_the_guest": {"neighbours_ang": "1 Cu at 2.465, 1 Cu at 2.514, 4 Cu at 2.520, 2 Cu at 2.528, 4 Cu at 2.551", "bader_charge_e": 0.0}, "neighbours_ang": "1 Cu at 2.640, 2 Cu at 2.649, 4 Cu at 2.671, 5 Cu at 2.686", "move_off_the_site_ang": 0.04, "bader_charge_e": 1.2, "segregation_on_the_coarser_mesh_eV": -0.046}}, {"height_ang": -9.52, "segregation_energy_eV": {"r2SCAN": -0.025}, "r2SCAN": {"without_the_guest": {"neighbours_ang": "12 Cu at 2.529", "bader_charge_e": 0.0}, "neighbours_ang": "2 Cu at 2.649, 8 Cu at 2.666, 2 Cu at 2.685", "move_off_the_site_ang": 0.0, "bader_charge_e": 1.2, "segregation_on_the_coarser_mesh_eV": -0.041}}, {"height_ang": 10.78, "role": "the reference", "stands_at_eV": 0.0, "r2SCAN": {"without_the_guest": {"neighbours_ang": "12 Cu at 2.529", "bader_charge_e": 0.0}, "neighbours_ang": "2 Cu at 2.648, 8 Cu at 2.667, 2 Cu at 2.684", "move_off_the_site_ang": 0.0, "bader_charge_e": 1.2}}], "relaxation_volume_at_the_reference_from_the_cell's_pressure_r2SCAN_ang3": 14.2, "clean_fault_r2SCAN": {"energy_mJ_per_m2": 772, "expansion_along_the_normal_ang": 0.07, "volume_for_each_site_ang3": 11.47}, "perfect_crystal_r2SCAN": {"space_group": "Fm-3m (225)", "unstrained_cell_to_which_the_indices_refer": {"a_ang": 3.576, "b_ang": 3.576, "c_ang": 3.576, "alpha": 90.0, "beta": 90.0, "gamma": 90.0}, "bulk_modulus_at_fixed_shape_and_sites_GPa": 162}, "structures_r2SCAN": {"about": "The atoms are those nearest the guest, in Å from it, with z along the fault's normal.", "cell_ang": [[5.057, -7.151, 0.0], [5.057, 7.151, 0.0], [0.0, -1.788, 21.56]], "at_a_height_of_-0.75_ang": ["Ca 0.000 0.000 0.000", "Cu 0.000 1.937 1.621", "Cu 0.000 -1.943 1.619", "Cu 1.350 1.814 -1.501", "Cu -1.350 1.814 -1.501", "Cu -1.350 -1.818 -1.503", "Cu 1.350 -1.818 -1.503", "Cu 2.715 -0.003 -0.283", "Cu -2.715 -0.003 -0.283", "Cu 0.000 -0.004 -2.773", "Cu 1.254 -0.003 2.623", "Cu -1.254 -0.003 2.623", "Cu 2.426 1.745 1.278", "Cu -2.426 1.745 1.278", "Cu -2.427 -1.750 1.279", "Cu 2.427 -1.750 1.279", "Cu 0.000 3.410 -0.212", "Cu 0.000 -3.414 -0.218", "Cu 2.540 -0.002 -2.715", "Cu -2.540 -0.002 -2.715", "Cu 0.000 -1.806 3.938", "Cu 0.000 1.803 3.941", "Cu 2.529 3.573 -0.190", "Cu -2.529 3.573 -0.190", "Cu 0.000 3.546 -2.712", "Cu 0.000 -3.552 -2.716", "Cu 3.794 -0.001 2.386", "Cu -3.794 -0.001 2.386", "Cu 1.264 1.777 -3.988", "Cu -1.264 1.777 -3.988"], "at_the_reference": ["Ca 0.000 0.000 0.000", "Cu 2.648 0.000 0.000", "Cu -2.648 0.000 0.000", "Cu 1.329 -1.876 1.350", "Cu 1.329 1.876 -1.350", "Cu -1.329 -1.876 1.350", "Cu -1.329 1.876 -1.350", "Cu 1.328 -1.875 -1.354", "Cu 1.328 1.875 1.354", "Cu -1.328 -1.875 -1.354", "Cu -1.328 1.875 1.354", "Cu 0.000 -0.001 -2.684", "Cu 0.000 0.001 2.684", "Cu 0.000 3.529 0.003", "Cu 0.000 -3.529 -0.003", "Cu 2.512 0.001 -2.528", "Cu 2.512 -0.001 2.528", "Cu -2.512 0.001 -2.528", "Cu -2.512 -0.001 2.528", "Cu -2.528 -3.576 0.000", "Cu -2.528 3.576 0.000", "Cu 3.810 -1.810 1.277", "Cu 3.810 1.810 -1.277", "Cu -3.810 -1.810 1.277", "Cu -3.810 1.810 -1.277", "Cu 0.000 -3.586 2.570", "Cu 0.000 3.586 -2.570", "Cu 0.000 3.587 2.573", "Cu 0.000 -3.587 -2.573", "Cu 1.261 -1.787 3.853"]}, "run_times": ["r²SCAN relaxation of the perfect crystal, in the DFT code (1 atoms): 12 s on 8 vCPUs (AMD EPYC).", "r²SCAN single points of the perfect crystal, in the DFT code (17 atoms): 338 s on 8 vCPUs (AMD EPYC).", "r²SCAN relaxations and single points along a slip, in the DFT code (17 atoms): 1,095 s on 16 vCPUs (AMD EPYC).", "a search of a guest's sites and forms on the learned potential PET-MAD (136 atoms): 72 s on 16 vCPUs (AMD EPYC).", "r²SCAN runs of the wide cell without a guest, in the DFT code, 2 runs (136 atoms): 190 to 1,100 s each on 16 vCPUs (Intel Xeon).", "r²SCAN relaxation and single point of a guest at one site, in the DFT code, 5 runs (136 atoms): 1,134 to 3,268 s each on 16 vCPUs (AMD EPYC, AMD EPYC 9755, Intel Xeon).", "PBEsol search for the perfect crystal's volume, in the DFT code (1 atoms): 4 s on 8 vCPUs (AMD EPYC).", "PBEsol single points on r²SCAN's structures, in the DFT code, 3 runs (136 atoms): 489 to 652 s each on 16 vCPUs (AMD EPYC).", "RPBE search for the perfect crystal's volume, in the DFT code (1 atoms): 6 s on 8 vCPUs (AMD EPYC).", "RPBE single points on r²SCAN's structures, in the DFT code, 3 runs (136 atoms): 654 to 1,036 s each on 16 vCPUs (Intel Xeon)."]}